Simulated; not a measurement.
{"property": "local vibrational modes of a defect", "host": "silicon", "formula": "Si", "defect": "Zn on a site of Si paired with an interstitial F", "symbol": "Zn_Si–F_i", "charge": "+1", "space_group_of_the_host": "Fd-3m", "series": ["Local modes of an interstitial F paired with another defect, in silicon", "Local modes of Zn_Si–F_i in silicon, by charge", "Local modes of Zn_Si–F_i(+1) across hosts"], "method": "Every value is calculated by DFT, and not measured, in the plane-wave PAW program VASP 6.6.1, and is in the meta-GGA r²SCAN unless it's under another method's name. The cell has 216 sites, on the lattice of r²SCAN in our DFT code, with one mean-value k-point, a cutoff of 500 eV and the PAW files F_GW_new, Si and Zn_GW. Its charge has a uniform background, and its forces no correction for that. Each run began with a rough one in PBEsol, from neutral atoms, whose mismatch in charge can set off a BRMIX warning there. The form and spin that it starts from were the lowest at this charge in HSE06, in a search of many sites, shapes and spins in our DFT code, on an earlier build, in which this charge is stable for some Fermi levels. That leaves out states whose carrier spreads into the host's bands. Such a search misses a lower form in about 4% of cases. r²SCAN relaxed that start, and moved the light atom (F#1) by ±0.02 Å along three axes. The other force constants began as the perfect supercell's in r²SCAN, with guessed springs for new bonds. Those that a local mode needs were then calculated, by further moves along it, until at least 95% of it lay along calculated moves. That analysis is by our own code. To compare methods, r²SCAN, the screened hybrid HSE06 and the GGAs PBEsol and RPBE were each set to relax the defect in a cell of 64 sites with one k-point, and to move it there along the highest of those modes, up to three (only the highest of a degenerate set), allowing for a small change in their shape. All keep that one lattice. Each method's own would change its values. There is no dispersion term, spin–orbit coupling, temperature or zero-point expansion of the lattice.", "lab_check": "For modes of heavier atoms, r²SCAN passed a check against 45 measured lines in semiconductors, with none in an oxide. It found no mode for one. Its harmonic values of the rest were 2.0% off on average and 9% at worst, and its changes between defects in one host were 8% off, with the right sign in 269 of the 270 that were over 3%. HSE06 was about 2% off, and PBEsol and RPBE 3 to 4% too low. Over both H and heavier atoms, 45 isotope shifts were 4.6% off. Most of the measured lines were read in abstracts, reviews and tables, and no mode in a gap of the host's bands was among them.", "known_error": "In four defects in silicon, a 2×2×2 k-mesh changed the local modes in this cell by at most 1.3%. But it changed the two of H beside Pt by 6% and 25%, and H beside Ag didn't converge on it, so a defect with a deep level and a soft bond can be much further off. Harder PAW files at 950 eV changed 115 defects' modes by 0.5% on average and 7% at most. Moving every atom changed three defects' by at most 0.2%. A mode near a band's edge can count as local in one cell and not in another, and one can be missed if it's weakly localised, above all in a gap, or if it lies mostly on a displaced neighbour. Under 1,000 cm⁻¹ HSE06's values, which come from its forces, are now and then rough. ", "definitions": "A local mode here lies outside the perfect crystal's phonon bands (over 1% above their top, or in a gap and 2.5% clear of them), and has at least 30% of its kinetic energy on the light atoms and their neighbours. The defect's other atoms may have modes of their own, which are given apart, and only where they were calculated and lie over 2% above the bands. The point group is that of the atoms within about 3 Å of the defect, to 0.05 Å. Modes that it makes degenerate are given as one, at their mean, since the cell's shape and its k-points can split them, and can lower the point group too. Wavenumbers are harmonic unless they're called anharmonic, and are for each element's commonest isotope. Whether a mode shows in infrared absorption or Raman scattering isn't calculated. A light atom's force constants and own wavenumbers are with every other atom held, along its three principal axes, and aren't lines of a spectrum. Its quartiles are those of the wavenumbers among which its kinetic energy along that axis is shared once all atoms move. Inside the host's bands these are rough, since they rest mostly on the perfect crystal's force constants, and are no sharp lines. A small v is a vacancy.", "notes": ["In the search this charge was stable over less than 0.15 eV of Fermi levels in HSE06 and not stable in r²SCAN, so it may not occur in equilibrium.", "In r²SCAN an empty level lies only 0.24 eV above a filled one of the same spin, which can soften its modes too much."], "structure_in_r²SCAN": {"shape": "One Zn lies 0.88 Å from a 4-fold site of Si, with 1 F at 2.07 Å and 3 Si at 2.37 to 2.43 Å. One F lies between the sites, with 1 Si at 1.64 Å and 1 Zn at 2.07 Å. Those two atoms are 2.07 Å apart.", "point_group": "C1", "atoms_Å": {"F#1": "0.000 0.000 0.000", "Si#2": "-0.939 -1.095 -0.784", "Zn#3": "1.178 0.988 1.390"}, "largest_force_left_eV/Å": 0.008}, "electrons_in_r²SCAN": {"net_spin_μB": 2, "moments_in_the_atoms'_spheres_μB": {"Zn#3": 0.13}, "least_gap_within_one_spin_at_the_k_point_eV": 0.24, "energies_of_other_net_spins_above_it_unrelaxed_with_64_sites_and_one_k_point_eV": {"0 μB, with every electron paired (opposed spins weren't tried, and may lie lower)": 0.01, "4 μB": 1.41}}, "top_of_the_host's_phonon_bands_in_r²SCAN": "519 cm⁻¹, from the force constants of a perfect cell of 216 sites.", "local_modes": [{"r²SCAN_wavenumber_cm⁻¹": 759, "degeneracy": 1, "lies": "46% above the host's phonon bands", "motion": "It mainly stretches Si#2–F#1.", "shares_of_its_kinetic_energy": {"F#1": 0.64, "Si#2": 0.36}, "moves_for_a_longest_of_1": {"F#1": "0.57 0.64 0.51", "Si#2": "-0.35 -0.42 -0.28"}, "changes_of_bonds_with_those_moves": {"F#1–Si#2": 1.62, "F#1–Zn#3": -0.98}, "direction_of_F#1's_move": "5° from a ⟨111⟩ direction", "isotopes_in_r²SCAN": [{"change": "³⁰Si in place of ²⁸Si at Si#2", "wavenumber_cm⁻¹": 750, "shift_cm⁻¹": -9.0}], "by_method_with_64_sites_and_one_k_point_cm⁻¹": {"r²SCAN": 755, "HSE06": 766, "PBEsol": 711, "RPBE": 723}, "methods'_range_as_%_of_their_mean": 7.4}], "light_atoms_in_r²SCAN": [{"atom": "F#1", "neighbours_Å": {"Si#2": 1.642, "Zn#3": 2.073}, "angle_between_them_°": 164, "principal_axes": [{"axis": "-0.58 -0.63 -0.53", "force_constant_eV/Å²": 27.7, "own_wavenumber_cm⁻¹": 630, "quartiles_cm⁻¹": [310, 760, 760]}, {"axis": "0.11 -0.70 0.71", "force_constant_eV/Å²": 1.09, "own_wavenumber_cm⁻¹": 125, "quartiles_cm⁻¹": [50, 50, 130]}, {"axis": "-0.81 0.35 0.47", "force_constant_eV/Å²": 0.7, "own_wavenumber_cm⁻¹": 100, "quartiles_cm⁻¹": [30, 30, 30]}]}], "bonds_by_method_with_64_sites_and_one_k_point_Å": {"F#1–Si#2": {"r²SCAN": 1.643, "HSE06": 1.638, "PBEsol": 1.662, "RPBE": 1.659}}, "host_crystal": {"primitive_cell_Å": ["0.0000 2.7221 -2.7221", "-2.7221 -2.7221 0.0000", "0.0000 2.7221 2.7221"], "supercell_matrices": {"216 sites": [[-3, -6, -3], [-3, 0, 3], [-3, 0, -3]], "64 sites": [[-2, -4, -2], [-2, 0, 2], [-2, 0, -2]]}}, "run_times": ["r²SCAN relaxation, force constants and local modes, in VASP, in the main cell (217 atoms): 7,373 s on 32 vCPUs (AMD EPYC).", "r²SCAN relaxation and displacements, in VASP, in the small cell (65 atoms): 712 s on 16 vCPUs (AMD EPYC).", "HSE06 relaxation and displacements, in VASP, in the small cell (65 atoms): 1,352 s on 32 vCPUs (AMD EPYC).", "PBEsol relaxation and displacements, in VASP, in the small cell (65 atoms): 708 s on 16 vCPUs (Intel Xeon).", "RPBE relaxation and displacements, in VASP, in the small cell (65 atoms): 354 s on 16 vCPUs (AMD EPYC).", "r²SCAN single point at another spin, in VASP, in the small cell, 2 runs (65 atoms): 57 to 125 s each on 16 vCPUs (AMD EPYC)."]}